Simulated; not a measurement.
{"formula": "Pt15AlSn4", "space_group": "P4/mmm", "property": "orbital make-up of the electronic states", "method": {"name": "r²SCAN, with Löwdin's projections of the states", "program": "our DFT code", "known_error": "In our tests on 61 crystals, our DFT code and VASP agreed within 0.05 eV on a centre and 1 point on a share nine times in ten, but another choice of orbitals often changes a share by 10 to 60% of itself, and typically moves a centre by 0.1 eV, or by 0.3 for an early metal's d and 0.7 for a metal's p."}, "notes": ["Our DFT code projects the states on free atoms' orbitals, made orthogonal by Löwdin's method, and our own script averages over energy, so counts and shares are approximate.", "A shell's centre is the mean energy of the middle 80% of its filled states, over all its element's atoms, and its marks are the means around their 10% and 90% points. Its count includes its share of the bonds, so a formally empty shell has one too.", "Energies are from the Fermi level, and states are counted down to −12 eV, or −17 for Al 3p, Sn 5s and Sn 5p. A shell may have gaps between its marks, so its centre is a mean and needn't be a level. Weight in a distant band can pull a mark far out, and the centre too.", "Densities of states are of both spins, and are converged to about 5%, except beside narrow peaks and in dips. Those at the Fermi level are averaged over about 0.1 eV, so beside a steep edge they take in its tail.", "The rest of the states lies in shells that aren't named, such as most elements' outer s, or in no orbital, as between the atoms. Most metals' empty p shells aren't projected on, so their neighbours' counts and shares take in part of that weight.", "These states are calculated without spin–orbit coupling, which would split Pt 5d and Sn 5p."], "structure": {"cell": {"a": 3.996, "c": 20.022}, "sites": [["Pt", "1a", 0, 0, 0], ["Pt", "2e", 0, 0.5, 0.5], ["Pt", "2g", 0, 0, 0.1962], ["Pt", "2g", 0, 0, 0.3987], ["Pt", "4i", 0, 0.5, 0.0934], ["Pt", "4i", 0, 0.5, 0.2971], ["Al", "1c", 0.5, 0.5, 0], ["Sn", "2h", 0.5, 0.5, 0.1943], ["Sn", "2h", 0.5, 0.5, 0.3982]], "relaxed_in": "r²SCAN", "starting_structure": "a guess, made by putting other elements into a known structure and scaling its cell"}, "values": {"filled_shells": {"Pt 5d": {"electrons_per_atom": 9.0, "centre_eV": -3.5, "lower_mark_eV": -6.0, "upper_mark_eV": -1.2}, "Al 3p": {"electrons_per_atom": 2.0, "centre_eV": -5.13, "lower_mark_eV": -8.0, "upper_mark_eV": -2.0}, "Sn 5s": {"electrons_per_atom": 1.4, "centre_eV": -8.21, "lower_mark_eV": -10.8, "upper_mark_eV": -1.2}, "Sn 5p": {"electrons_per_atom": 2.5, "centre_eV": -5.46, "lower_mark_eV": -7.9, "upper_mark_eV": -2.3}}, "states_at_the_fermi_level_per_eV_per_atom": 0.31, "mean_states_per_eV_per_atom_in_ranges_from_the_fermi_level": {"−1.5 to 0 eV": 0.71, "−0.3 to 0 eV": 0.44, "0 to 0.3 eV": 0.28, "0 to 1.5 eV": 0.39}, "shares_at_the_fermi_level_percent": {"Pt 5d": 96, "Sn 5p": 3, "the rest": 1}, "states_at_the_fermi_level_per_eV_per_atom_of_its_element": {"Pt 5d": 0.4, "Al 3p": 0.02, "Sn 5s": 0.0, "Sn 5p": 0.043}}, "ground_state": {"method": "r²SCAN", "program": "our DFT code", "energy_above_hull_meV_per_atom": 0, "magnetic_order": "none"}, "notes_on_the_results": {"notes": ["Within 1.5 eV of the Fermi level the density of states, per eV and atom and averaged over about 0.1 eV, is highest (1.25) at −1.40 eV. Within 1.5 eV of the Fermi level it is lowest (0.13) at +0.40 eV.", "The remaining notes are on the crystal's structure and ground state.", "Spin–orbit coupling takes the ground state's density of states at the Fermi level from 0.31 to 0.39 per eV per atom."]}, "run_times": {"this_property": ["Our DFT code, r²SCAN single point with density of states (20 atoms, 243 k-points, 1,156-point k-mesh for the density of states): 72 s on 16 vCPUs (Intel Xeon)."]}}